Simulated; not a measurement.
{"material": "Pbca ZnAs(001) on C2/c Ta₂O₅(100)", "family": "junctions of semiconductors and insulators", "design": {"substrate": "Ta2O5", "film": "ZnAs", "fit": 1}, "method": "One abrupt interface between two stoichiometric slabs in vacuum, at 0 K, with the film strained to the substrate. Indices are on the axes of each space group's standard setting. Each crystal was relaxed beforehand in r²SCAN+rVV10 in VASP. The learned potential PET-MAD ranked its faces and endings, and with D3 chose the arrangement, and but for magnetic metals and some other magnets set the film's thinning and inner displacements and each slab's far face, which DFT holds as they are. r²SCAN+rVV10 in our DFT code (PAW, 480 eV, dipole correction) relaxed up to 6 Å on each side of the interface, and the same atoms of each slab alone, for up to three pairs of endings. The values are those of the pair with the highest work of separation less the cost of its two cuts, which is the potential's less what the bare slabs gain in DFT. Band edges are those of the unstrained bulk crystals in HSE06, plus any spin–orbit shift, lined up by the atoms' potentials in each slab's middle, and followed to the interface along any field there. The spin–orbit shifts of Ta₂O₅ and ZnAs are from r²SCAN in VASP.", "check_against_measurements": {"summary": "The valence offsets were compared with published measurements on 103 pairs, whatever face was measured, and the conduction offsets on 40, many of them derived from measured gaps. They were 0.91 and 0.93 eV off (root mean square). Half of the valence offsets were within 0.38 eV, but 19 missed by over 1 eV, and the worst by 3.9 eV. Sorted afterwards, those with a face that is said to be made neutral by a partly filled plane, or with a warning of a field, did no better than predicting no change, and those with a gap of over 6 eV were about 1.2 eV off. The work and the dipole are unchecked. About a fifth of the library was added after this comparison: most of its magnets, ordered alloys and semimetals, every crystal of over 24 atoms, and those with Pr, Nd or a noble gas.", "properties": {"valence offset": {"bar": "missed, with a mean error in a change of 0.92 eV, against a bar of 0.35 and 1.76 for predicting no change", "least_change_taken_as_resolved": "0.95 eV"}, "conduction offset": {"bar": "missed, with a mean error in a change of 0.70 eV, against a bar of 0.35 and 1.42 for predicting no change", "least_change_taken_as_resolved": "0.95 eV"}}}, "known_limit": "Our DFT code often warns that a k-mesh, which is shifted off Γ, lacks the crystal's symmetry. For 107 bulk crystals with that warning, the HSE06 gaps were within 0.1 eV of VASP's. Its effect on the slabs is untested.", "warnings": ["This is the B form of Ta₂O₅, which is made under pressure, and not the form of usual films.", "Nothing tests how far the two crystals would react in time, or whether this interface could be grown. Other faces, endings or oxygen contents can give very different values."], "caution": "Some of these results are doubtful; see the notes after them.", "substrate": {"formula": "Ta2O5", "space_group": "C2/c", "lattice_lengths_A": [12.798, 4.838, 5.511], "face": "(100)", "cells_in_the_ending": 1, "outer_planes_before_relaxing": "O₂, Ta₂ at 0.8 Å, O₂ at 1.2 Å, O₂ at 2.5 Å", "on_the_relaxed_bare_face": "each element's outermost atom lies at a depth of 0.0 Å for O and 0.9 Å for Ta", "hse06_gap_eV": 4.66, "r2scan_rvv10_gap_without_spin_orbit_coupling_eV": 3.68, "spin_orbit_coupling_included": true, "bare_ionisation_energy_eV": 8.86, "bare_electron_affinity_eV": 4.2}, "film": {"formula": "ZnAs", "space_group": "Pbca", "lattice_lengths_A": [5.661, 7.215, 7.531], "face": "(001)", "cells_in_the_ending": 1, "outer_planes_before_relaxing": "Zn₂As₂, Zn₂As₂ at 1.9 Å", "on_the_relaxed_bare_face": "each element's outermost atom lies at a depth of 0.0 Å for As and 0.6 Å for Zn", "note": "The lattice lengths are the unstrained crystal's, and the bare levels the strained film's.", "hse06_gap_eV": 0.91, "r2scan_rvv10_gap_without_spin_orbit_coupling_eV": 0.78, "spin_orbit_coupling_included": true, "bare_ionisation_energy_eV": 4.83, "bare_electron_affinity_eV": 3.92}, "fit": "2 cells of ZnAs(001) on 3 of Ta₂O₅(100), with [100] along [001], in 80.0 Å² and 222 atoms; the film is strained by +0.6% and −2.6% in the plane and +0.9% along its normal", "values": {"valence_offset_eV": 4.21, "conduction_offset_eV": 0.45, "work_of_separation_J_per_m2": 0.44, "shortest_distance_across_A": 2.05, "interface_dipole_eV": 0.17, "alignment": "staggered (type II), with the lower conduction edge in Ta₂O₅ and the higher valence edge in ZnAs"}, "standard_errors": {}, "definitions": {"valence_offset_eV": "The film's valence edge less the substrate's.", "conduction_offset_eV": "The film's conduction edge less the substrate's.", "work_of_separation_J_per_m2": "The energy to part the interface into two relaxed slabs, with the film still strained.", "shortest_distance_across_A": "The shortest distance between an atom of the substrate and one of the film.", "interface_dipole_eV": "How far joining raises the film's levels against the substrate's, from where a common vacuum level puts them."}, "search": ["the learned potential PET-MAD, with D3's dispersion, relaxed 32 placings, and has a work of separation of 0.53 J/m² for this one", "Ta₂O₅ ends, before relaxing and in one cell of its face, in O₂, Ta₂ at 0.8 Å, O₂ at 1.2 Å, O₂ at 2.5 Å", "ZnAs ends, before relaxing and in one cell of its face, in Zn₂As₂, Zn₂As₂ at 1.9 Å"], "other_endings": [], "bonding": "shortest distance across 2.05 Å (Zn–O, the film's atom first); contacts within 1.17 times their covalent radii and 0.7 Å of both atoms' shortest: Zn–O 2.5 per nm² at 2.05–2.06 Å, As–Ta 1.3 per nm² at 2.95 Å", "structure": {"cell_A": [[0.0, 5.511, 0.0], [-14.513, 0.0, 0.0], [0.0, 0.0, 53.76]], "symbols": "O O Ta Ta O O O O O O Ta Ta O O O O Ta Ta O O O O O O Ta Ta O O O O Ta Ta O O O O O O Ta Ta O O O O Ta Ta O O O O O O Ta Ta O O O O Ta Ta O O O O O O Ta Ta O O O O Ta Ta O O O O O O Ta Ta O O O O Ta Ta O O O O O O Ta Ta O O O O Ta Ta O O O O O O Ta Ta O O O O Ta Ta O O O O O O Ta Ta O O Zn Zn As As As As Zn Zn Zn Zn As As As As Zn Zn Zn Zn As As As As Zn Zn Zn Zn As As As As Zn Zn Zn Zn As As As As Zn Zn Zn Zn As As As As Zn Zn Zn Zn As As As As Zn Zn Zn Zn As As As As Zn Zn Zn Zn As As As As Zn Zn Zn Zn As As As As Zn Zn Zn Zn As As As As Zn Zn Zn Zn As As As As Zn Zn", "substrate_atoms": 126, "positions_from_the_learned_potential_A": [[-9.54, 5.14, 6.54], [-4.99, 2.39, 6.54], [-8.6, 3.65, 7.35], [-5.92, 0.89, 7.35], [-7.41, 2.12, 7.35], [-7.12, 4.88, 7.35], [-5.33, 0.99, 9.14], [-9.18, 3.74, 9.14], [-6.98, 2.86, 10.48], [-7.54, 0.11, 10.48], [-6.03, 1.34, 10.87], [-8.48, 4.09, 10.87], [-5.19, 5.05, 11.69], [-9.33, 2.29, 11.69], [-6.91, 1.22, 12.79], [-7.6, 3.98, 12.79], [-6.07, 4.94, 13.61], [-8.44, 2.19, 13.61], [-5.11, 3.41, 14.0], [-9.4, 0.66, 14.0], [-7.72, 2.55, 15.34], [-6.8, 5.3, 15.34], [-9.4, 4.44, 16.69], [-5.11, 1.68, 16.69], [-8.44, 2.91, 17.07], [-6.07, 0.15, 17.07], [-7.6, 1.12, 17.89], [-6.91, 3.88, 17.89], [-9.32, 2.78, 19.02], [-5.18, 0.05, 19.01], [-8.48, 0.99, 19.84], [-6.04, 3.74, 19.77], [-7.53, 4.98, 20.2], [-6.97, 2.22, 20.21], [-5.34, 4.14, 21.54], [-9.11, 1.27, 21.64], [-7.17, 0.07, 23.49], [-7.31, 2.86, 23.22], [-5.89, 4.23, 23.31], [-8.56, 1.47, 23.44], [-5.0, 2.79, 24.38], [-9.59, 5.32, 24.27], [-4.7, 5.14, 6.54], [-0.15, 2.39, 6.54], [-3.76, 3.65, 7.35], [-1.08, 0.89, 7.35], [-2.57, 2.12, 7.35], [-2.28, 4.88, 7.35], [-0.5, 0.99, 9.14], [-4.35, 3.74, 9.14], [-2.14, 2.86, 10.48], [-2.7, 0.11, 10.48], [-1.19, 1.34, 10.87], [-3.64, 4.09, 10.87], [-0.35, 5.05, 11.69], [-4.49, 2.29, 11.69], [-2.07, 1.22, 12.79], [-2.77, 3.98, 12.79], [-1.23, 4.94, 13.61], [-3.61, 2.19, 13.61], [-0.27, 3.41, 14.0], [-4.56, 0.66, 14.0], [-2.88, 2.55, 15.34], [-1.96, 5.3, 15.34], [-4.56, 4.44, 16.69], [-0.27, 1.68, 16.69], [-3.61, 2.91, 17.07], [-1.23, 0.15, 17.07], [-2.77, 1.12, 17.89], [-2.07, 3.88, 17.89], [-4.48, 2.8, 19.01], [-0.35, 0.05, 19.0], [-3.63, 0.99, 19.78], [-1.21, 3.74, 19.75], [-2.71, 4.98, 20.21], [-2.12, 2.22, 20.21], [-0.48, 4.18, 21.49], [-4.32, 1.45, 21.55], [-2.19, 0.45, 23.26], [-2.69, 3.23, 23.3], [-1.08, 4.28, 23.24], [-3.69, 1.55, 23.3], [-0.2, 2.75, 23.94], [-4.65, 0.03, 23.98], [-14.38, 5.14, 6.54], [-9.82, 2.39, 6.54], [-13.44, 3.65, 7.35], [-10.76, 0.89, 7.35], [-12.24, 2.12, 7.35], [-11.96, 4.88, 7.35], [-10.17, 0.99, 9.14], [-14.02, 3.74, 9.14], [-11.81, 2.86, 10.48], [-12.37, 0.11, 10.48], [-10.87, 1.34, 10.87], [-13.32, 4.09, 10.87], [-10.02, 5.05, 11.69], [-14.17, 2.29, 11.69], [-11.75, 1.22, 12.79], [-12.44, 3.98, 12.79], [-10.91, 4.94, 13.61], [-13.28, 2.19, 13.61], [-9.95, 3.41, 14.0], [-14.24, 0.66, 14.0], [-12.55, 2.55, 15.34], [-11.63, 5.3, 15.34], [-14.24, 4.44, 16.69], [-9.95, 1.68, 16.69], [-13.28, 2.91, 17.07], [-10.91, 0.15, 17.07], [-12.44, 1.12, 17.89], [-11.75, 3.88, 17.89], [-14.16, 2.8, 19.0], [-10.02, 0.05, 19.02], [-13.3, 0.97, 19.77], [-10.88, 3.73, 19.77], [-12.38, 4.97, 20.21], [-11.81, 2.21, 20.21], [-10.13, 4.06, 21.52], [-14.02, 1.37, 21.52], [-11.91, 0.25, 23.09], [-12.27, 3.01, 23.39], [-10.79, 4.19, 23.25], [-13.41, 1.44, 23.28], [-9.86, 2.66, 24.1], [-14.35, 5.48, 24.13], [-9.64, 2.64, 46.68], [-13.27, 5.22, 46.68], [-11.84, 3.28, 47.22], [-0.95, 4.58, 47.22], [-12.78, 1.81, 45.52], [-9.15, 0.53, 45.52], [-0.36, 2.97, 45.24], [-11.25, 4.88, 45.24], [-0.48, 0.04, 43.53], [-11.36, 2.3, 43.53], [-12.75, 4.53, 43.27], [-9.12, 3.32, 43.27], [-11.68, 0.55, 41.73], [-0.8, 1.79, 41.73], [-9.43, 5.11, 41.5], [-13.05, 2.74, 41.5], [-9.44, 2.35, 39.72], [-13.06, 5.5, 39.72], [-11.69, 3.31, 39.49], [-0.8, 4.54, 39.49], [-12.75, 1.79, 37.94], [-9.12, 0.54, 37.93], [-0.49, 2.74, 37.7], [-11.38, 5.1, 37.7], [-0.49, 5.5, 35.92], [-11.37, 2.34, 35.93], [-12.75, 4.54, 35.69], [-9.12, 3.3, 35.69], [-11.68, 0.55, 34.14], [-0.8, 1.79, 34.13], [-9.43, 5.11, 33.9], [-13.05, 2.74, 33.9], [-9.44, 2.35, 32.13], [-13.06, 5.5, 32.13], [-11.69, 3.31, 31.9], [-0.8, 4.54, 31.9], [-12.68, 1.78, 30.33], [-9.1, 0.55, 30.31], [-0.41, 2.77, 30.15], [-11.32, 5.05, 30.08], [-0.28, 0.29, 28.53], [-11.17, 2.21, 28.33], [-12.73, 4.61, 28.09], [-9.08, 3.34, 27.84], [-11.79, 0.66, 26.49], [-0.98, 1.78, 26.54], [-9.52, 5.34, 26.25], [-13.29, 2.54, 26.92], [-2.38, 2.64, 46.68], [-6.01, 5.22, 46.68], [-4.58, 3.28, 47.22], [-8.21, 4.58, 47.22], [-5.52, 1.81, 45.52], [-1.89, 0.53, 45.52], [-7.62, 2.97, 45.24], [-3.99, 4.88, 45.24], [-7.74, 0.04, 43.53], [-4.1, 2.3, 43.53], [-5.5, 4.53, 43.27], [-1.86, 3.32, 43.27], [-4.43, 0.55, 41.73], [-8.05, 1.79, 41.73], [-2.18, 5.11, 41.5], [-5.8, 2.74, 41.5], [-2.18, 2.35, 39.72], [-5.8, 5.5, 39.72], [-4.43, 3.31, 39.49], [-8.05, 4.54, 39.49], [-5.49, 1.79, 37.94], [-1.87, 0.54, 37.93], [-7.74, 2.74, 37.7], [-4.13, 5.1, 37.7], [-7.74, 5.5, 35.92], [-4.12, 2.34, 35.93], [-5.49, 4.54, 35.69], [-1.87, 3.3, 35.69], [-4.43, 0.55, 34.14], [-8.05, 1.79, 34.13], [-2.18, 5.11, 33.9], [-5.8, 2.74, 33.9], [-2.18, 2.35, 32.13], [-5.8, 5.5, 32.13], [-4.43, 3.31, 31.9], [-8.05, 4.54, 31.9], [-5.61, 1.79, 30.44], [-1.89, 0.56, 30.4], [-7.83, 2.82, 30.0], [-4.17, 5.14, 29.98], [-7.73, 0.02, 28.28], [-4.13, 2.31, 28.56], [-5.58, 4.39, 28.01], [-1.9, 3.21, 28.26], [-4.32, 0.53, 26.88], [-7.9, 1.7, 26.48], [-2.16, 5.23, 27.04], [-5.63, 2.44, 26.22]], "relaxed_positions_A": [[-9.54, 5.14, 6.54], [-4.99, 2.39, 6.54], [-8.6, 3.65, 7.35], [-5.92, 0.89, 7.35], [-7.41, 2.12, 7.35], [-7.12, 4.88, 7.35], [-5.33, 0.99, 9.14], [-9.18, 3.74, 9.14], [-6.98, 2.86, 10.48], [-7.54, 0.11, 10.48], [-6.03, 1.34, 10.87], [-8.48, 4.09, 10.87], [-5.19, 5.05, 11.69], [-9.33, 2.29, 11.69], [-6.91, 1.22, 12.79], [-7.6, 3.98, 12.79], [-6.07, 4.94, 13.61], [-8.44, 2.19, 13.61], [-5.11, 3.41, 14.0], [-9.4, 0.66, 14.0], [-7.72, 2.55, 15.34], [-6.8, 5.3, 15.34], [-9.4, 4.44, 16.69], [-5.11, 1.68, 16.69], [-8.44, 2.91, 17.07], [-6.07, 0.15, 17.07], [-7.6, 1.12, 17.89], [-6.91, 3.88, 17.89], [-9.32, 2.79, 19.01], [-5.18, 0.06, 19.0], [-8.5, 1.02, 19.89], [-6.04, 3.76, 19.79], [-7.53, 4.98, 20.18], [-6.98, 2.23, 20.21], [-5.34, 4.14, 21.52], [-9.09, 1.2, 21.67], [-7.25, -0.1, 23.62], [-7.21, 2.7, 23.11], [-5.89, 4.18, 23.32], [-8.51, 1.43, 23.53], [-4.97, 2.83, 24.41], [-9.67, 5.33, 24.28], [-4.7, 5.14, 6.54], [-0.15, 2.39, 6.54], [-3.76, 3.65, 7.35], [-1.08, 0.89, 7.35], [-2.57, 2.12, 7.35], [-2.28, 4.88, 7.35], [-0.5, 0.99, 9.14], [-4.35, 3.74, 9.14], [-2.14, 2.86, 10.48], [-2.7, 0.11, 10.48], [-1.19, 1.34, 10.87], [-3.64, 4.09, 10.87], [-0.35, 5.05, 11.69], [-4.49, 2.29, 11.69], [-2.07, 1.22, 12.79], [-2.77, 3.98, 12.79], [-1.23, 4.94, 13.61], [-3.61, 2.19, 13.61], [-0.27, 3.41, 14.0], [-4.56, 0.66, 14.0], [-2.88, 2.55, 15.34], [-1.96, 5.3, 15.34], [-4.56, 4.44, 16.69], [-0.27, 1.68, 16.69], [-3.61, 2.91, 17.07], [-1.23, 0.15, 17.07], [-2.77, 1.12, 17.89], [-2.07, 3.88, 17.89], [-4.48, 2.81, 18.99], [-0.35, 0.07, 18.99], [-3.65, 1.02, 19.8], [-1.2, 3.77, 19.77], [-2.71, 5.0, 20.21], [-2.11, 2.24, 20.19], [-0.47, 4.2, 21.49], [-4.29, 1.48, 21.55], [-2.18, 0.48, 23.26], [-2.71, 3.28, 23.23], [-1.09, 4.28, 23.25], [-3.67, 1.57, 23.32], [-0.23, 2.74, 23.89], [-4.69, 0.05, 23.84], [-14.38, 5.14, 6.54], [-9.82, 2.39, 6.54], [-13.44, 3.65, 7.35], [-10.76, 0.89, 7.35], [-12.24, 2.12, 7.35], [-11.96, 4.88, 7.35], [-10.17, 0.99, 9.14], [-14.02, 3.74, 9.14], [-11.81, 2.86, 10.48], [-12.37, 0.11, 10.48], [-10.87, 1.34, 10.87], [-13.32, 4.09, 10.87], [-10.02, 5.05, 11.69], [-14.17, 2.29, 11.69], [-11.75, 1.22, 12.79], [-12.44, 3.98, 12.79], [-10.91, 4.94, 13.61], [-13.28, 2.19, 13.61], [-9.95, 3.41, 14.0], [-14.24, 0.66, 14.0], [-12.55, 2.55, 15.34], [-11.63, 5.3, 15.34], [-14.24, 4.44, 16.69], [-9.95, 1.68, 16.69], [-13.28, 2.91, 17.07], [-10.91, 0.15, 17.07], [-12.44, 1.12, 17.89], [-11.75, 3.88, 17.89], [-14.16, 2.81, 18.99], [-10.03, 0.05, 19.01], [-13.32, 1.01, 19.82], [-10.87, 3.77, 19.78], [-12.38, 4.99, 20.2], [-11.81, 2.23, 20.19], [-10.14, 4.03, 21.53], [-13.98, 1.39, 21.56], [-11.94, 0.21, 22.98], [-12.25, 2.98, 23.54], [-10.81, 4.19, 23.28], [-13.39, 1.41, 23.37], [-9.79, 2.68, 24.05], [-14.35, 5.47, 24.15], [-9.62, 2.64, 46.66], [-13.24, 5.23, 46.65], [-11.82, 3.29, 47.19], [-0.93, 4.59, 47.2], [-12.75, 1.82, 45.49], [-9.13, 0.54, 45.49], [-0.34, 2.98, 45.21], [-11.22, 4.89, 45.21], [-0.46, 0.05, 43.5], [-11.34, 2.31, 43.5], [-12.73, 4.54, 43.24], [-9.1, 3.33, 43.24], [-11.66, 0.56, 41.71], [-0.78, 1.8, 41.7], [-9.41, 5.11, 41.47], [-13.03, 2.75, 41.47], [-9.41, 2.36, 39.7], [-13.03, 5.51, 39.7], [-11.66, 3.32, 39.47], [-0.78, 4.55, 39.47], [-12.73, 1.8, 37.91], [-9.1, 0.55, 37.91], [-0.47, 2.75, 37.68], [-11.36, 5.11, 37.67], [-0.46, 5.5, 35.9], [-11.35, 2.35, 35.91], [-12.73, 4.54, 35.67], [-9.1, 3.31, 35.67], [-11.66, 0.56, 34.11], [-0.78, 1.8, 34.11], [-9.41, 5.11, 33.88], [-13.03, 2.75, 33.88], [-9.41, 2.36, 32.1], [-13.03, 5.51, 32.1], [-11.66, 3.32, 31.87], [-0.78, 4.55, 31.87], [-12.68, 1.79, 30.3], [-9.09, 0.55, 30.28], [-0.4, 2.79, 30.14], [-11.32, 5.07, 30.06], [-0.25, 0.31, 28.51], [-11.19, 2.24, 28.29], [-12.72, 4.64, 28.05], [-9.07, 3.3, 27.8], [-11.82, 0.67, 26.41], [-1.01, 1.85, 26.54], [-9.56, 5.32, 26.32], [-13.32, 2.57, 26.91], [-2.36, 2.64, 46.66], [-5.99, 5.23, 46.65], [-4.56, 3.29, 47.19], [-8.19, 4.59, 47.2], [-5.5, 1.82, 45.49], [-1.87, 0.54, 45.49], [-7.6, 2.98, 45.21], [-3.97, 4.89, 45.21], [-7.71, 0.05, 43.5], [-4.08, 2.31, 43.5], [-5.47, 4.54, 43.24], [-1.84, 3.33, 43.24], [-4.41, 0.56, 41.71], [-8.03, 1.8, 41.7], [-2.15, 5.11, 41.47], [-5.78, 2.75, 41.47], [-2.16, 2.36, 39.7], [-5.78, 5.51, 39.7], [-4.41, 3.32, 39.47], [-8.03, 4.55, 39.47], [-5.47, 1.8, 37.91], [-1.85, 0.55, 37.91], [-7.72, 2.75, 37.68], [-4.1, 5.11, 37.67], [-7.72, 5.5, 35.9], [-4.1, 2.35, 35.91], [-5.47, 4.54, 35.67], [-1.84, 3.31, 35.67], [-4.41, 0.56, 34.11], [-8.03, 1.8, 34.11], [-2.15, 5.11, 33.88], [-5.78, 2.75, 33.88], [-2.16, 2.36, 32.1], [-5.78, 5.51, 32.1], [-4.41, 3.32, 31.87], [-8.03, 4.55, 31.87], [-5.56, 1.79, 30.39], [-1.89, 0.57, 30.38], [-7.79, 2.81, 29.98], [-4.15, 5.07, 30.03], [-7.7, 0.01, 28.25], [-4.06, 2.21, 28.48], [-5.53, 4.45, 28.04], [-1.88, 3.28, 28.28], [-4.35, 0.53, 26.69], [-7.9, 1.7, 26.39], [-2.21, 5.33, 27.13], [-5.64, 2.56, 26.34]], "largest_force_eV_per_A": 0.037}, "notes_on_the_results": {"warnings": ["The comparison with measurements had no search of the whole zone, and took every spin–orbit shift from r²SCAN, so it doesn't test how the edges of ZnAs are found here."]}, "run_times": ["structure search with the learned potential PET-MAD and D3 (222 atoms): 607 s on 16 vCPUs (AMD EPYC).", "r²SCAN+rVV10 potentials and edges of a bulk crystal in our DFT code, 2 runs (14 to 16 atoms): 7 to 9 s each on 16 vCPUs (AMD EPYC, Intel Xeon).", "HSE06 band edges of a bulk crystal in our DFT code, 2 runs (14 to 16 atoms): 10 to 13 s each on 16 vCPUs (AMD EPYC).", "r²SCAN+rVV10 relaxation of a slab in our DFT code, 3 runs (96 to 222 atoms): 85 to 1,069 s each on 16 vCPUs (AMD EPYC, Intel Xeon).", "r²SCAN+rVV10 single point of a slab in our DFT code, 3 runs (96 to 222 atoms): 74 to 405 s each on 16 vCPUs (AMD EPYC, Intel Xeon).", "HSE06 band edges of Ta₂O₅, at listed points and over the zone, in our DFT code (14 atoms): 20 s on 16 vCPUs (AMD EPYC).", "HSE06 band edges of ZnAs, at listed points and over the zone, in our DFT code (16 atoms): 15 s on 16 vCPUs (AMD EPYC)."]}